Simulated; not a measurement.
{"series": "Ru clusters on bare TaC(100)", "what_changes": "the number of atoms", "about": "These values are gathered from the members' own records, and the series may have further members that aren't given here. A pair of members is compared in the methods that have both. The methods disagree on it if two put it in opposite orders, each by more than any stated margin, and it's otherwise too close to tell if one is within that margin. Signs are counted likewise. A percentage is null where the mean size is within the margin. Agreement between methods doesn't show that they're right.", "quantities": [{"quantity": "heaped less flat, for the whole cluster (positive if flat is lower), in eV", "methods_and_checks": ["Slab DFT in our DFT code, on the lowest flat and heaped clusters that a search with learned potentials and DFT found. Each semilocal method relaxed those, and any hybrid's or VASP's values are single points. A positive binding is a gain. One that breaks or much stretches a bond of the slab counts as reacted, and is used only where no other was found, or where most clusters react. A cluster is heaped if an atom sits on top of others, or stands over 1.2 Å above one and clearly further from the slab, so an upright one counts. Any other is called flat, and can be tilted, puckered or even three-dimensional. Either may be a saddle. This method missed our own marks against measurements. In r²SCAN+rVV10, dimers' binding on metals had a median error of 47% (0.09 eV; always guessing the measured median gives 34%), too strong in 6 of 14, with the right sign in 10 of 11 changes over 0.1 eV. Lone atoms' binding, nearly all on metals, had a median error of 26% (0.53 eV; always guessing the measured median gives 15%), too strong in 21 of 26, with the right sign in 48 of 62 changes over 0.1 eV. Whether the flat cluster of six is the lower gave the observed wetting in 50 of 59 pairs, and wrongly said 'wets' in 9 and 'does not wet' in 0, while guessing that metals alone are wetted gets 50. No nitride, silica or passivated face was among these. The search can miss a form's lowest cluster, and the slab, its mesh or a sheet's cell can be too small. A search of twice the effort from another seed, on 25 random pairs whose surface mostly stays intact, ended over 0.1 eV lower for 8 of 129 structures and as much higher for 1 (by at most 1.2 eV, or 11% of that one's binding against free atoms). It found 6 forms that the first hadn't, and missed 3. With a denser mesh (and a metal one layer thicker) or a wider sheet, the binding per atom of 12 clusters of four against free atoms moved by at most 0.09 eV (2%). Heaped less flat moved by at most 0.11 eV (10% of its mean size), but for one case whose new search missed the lowest heap, by 2.0 eV."], "members": [{"member": "2 atoms", "r²SCAN+rVV10": 3.44, "RPBE": 3.06, "PBEsol": 3.81}, {"member": "3 atoms", "r²SCAN+rVV10": 1.97, "RPBE": 1.65, "PBEsol": 2.19}, {"member": "4 atoms", "r²SCAN+rVV10": 0.78, "RPBE": 0.69, "PBEsol": 1.18}, {"member": "5 atoms", "r²SCAN+rVV10": -0.25, "RPBE": -0.3, "PBEsol": -0.01}, {"member": "6 atoms", "note": "Its own record lists doubts.", "r²SCAN+rVV10": 0.12, "RPBE": 0.07, "PBEsol": 0.39}], "agreement": {"margin": 0.05, "all methods": {"on_each_member's_sign": {"agree": 4, "disagree": 0, "too_close_to_tell": 1}, "on_each_pair's_order": {"agree": 10, "disagree": 0}}, "RPBE against r²SCAN+rVV10": {"on_each_member's_sign": {"agree": 5, "disagree": 0}, "on_each_pair's_order": {"agree": 10, "disagree": 0}, "mean_difference": -0.178, "mean_absolute_difference_as_percent_of_the_mean_size": 13.6, "mean_absolute_difference_in_changes_between_members_as_percent_of_their_mean_size": 10.1}, "PBEsol against r²SCAN+rVV10": {"on_each_member's_sign": {"agree": 4, "disagree": 0, "too_close_to_tell": 1}, "on_each_pair's_order": {"agree": 10, "disagree": 0}, "mean_difference": 0.3, "mean_absolute_difference_as_percent_of_the_mean_size": 22.9, "mean_absolute_difference_in_changes_between_members_as_percent_of_their_mean_size": 5.3}}}, {"quantity": "binding of the last atom, against a lone adatom, in eV", "methods_and_checks": ["Slab DFT in our DFT code, on the lowest flat and heaped clusters that a search with learned potentials and DFT found. Each semilocal method relaxed those, and any hybrid's or VASP's values are single points. A positive binding is a gain. One that breaks or much stretches a bond of the slab counts as reacted, and is used only where no other was found, or where most clusters react. A cluster is heaped if an atom sits on top of others, or stands over 1.2 Å above one and clearly further from the slab, so an upright one counts. Any other is called flat, and can be tilted, puckered or even three-dimensional. Either may be a saddle. This method missed our own marks against measurements. In r²SCAN+rVV10, dimers' binding on metals had a median error of 47% (0.09 eV; always guessing the measured median gives 34%), too strong in 6 of 14, with the right sign in 10 of 11 changes over 0.1 eV. Lone atoms' binding, nearly all on metals, had a median error of 26% (0.53 eV; always guessing the measured median gives 15%), too strong in 21 of 26, with the right sign in 48 of 62 changes over 0.1 eV. Whether the flat cluster of six is the lower gave the observed wetting in 50 of 59 pairs, and wrongly said 'wets' in 9 and 'does not wet' in 0, while guessing that metals alone are wetted gets 50. No nitride, silica or passivated face was among these. The search can miss a form's lowest cluster, and the slab, its mesh or a sheet's cell can be too small. A search of twice the effort from another seed, on 25 random pairs whose surface mostly stays intact, ended over 0.1 eV lower for 8 of 129 structures and as much higher for 1 (by at most 1.2 eV, or 11% of that one's binding against free atoms). It found 6 forms that the first hadn't, and missed 3. With a denser mesh (and a metal one layer thicker) or a wider sheet, the binding per atom of 12 clusters of four against free atoms moved by at most 0.09 eV (2%). Heaped less flat moved by at most 0.11 eV (10% of its mean size), but for one case whose new search missed the lowest heap, by 2.0 eV."], "members": [{"member": "2 atoms", "r²SCAN+rVV10": 1.02, "RPBE": 0.8, "PBEsol": 1.0}, {"member": "3 atoms", "r²SCAN+rVV10": 1.01, "RPBE": 0.9, "PBEsol": 1.07}, {"member": "4 atoms", "r²SCAN+rVV10": 0.93, "RPBE": 0.7, "PBEsol": 1.14}, {"member": "5 atoms", "r²SCAN+rVV10": 1.21, "RPBE": 1.11, "PBEsol": 0.98}, {"member": "6 atoms", "note": "Its own record lists doubts.", "r²SCAN+rVV10": 1.01, "RPBE": 0.79, "PBEsol": 1.36}], "agreement": {"margin": 0.05, "all methods": {"on_each_member's_sign": {"agree": 5, "disagree": 0}, "on_each_pair's_order": {"agree": 1, "disagree": 6, "too_close_to_tell": 3}}, "RPBE against r²SCAN+rVV10": {"on_each_member's_sign": {"agree": 5, "disagree": 0}, "on_each_pair's_order": {"agree": 7, "disagree": 0, "too_close_to_tell": 3}, "mean_difference": -0.176, "mean_absolute_difference_as_percent_of_the_mean_size": 17.0, "mean_absolute_difference_in_changes_between_members_as_percent_of_their_mean_size": 64.9}, "PBEsol against r²SCAN+rVV10": {"on_each_member's_sign": {"agree": 5, "disagree": 0}, "on_each_pair's_order": {"agree": 1, "disagree": 5, "too_close_to_tell": 4}, "mean_difference": 0.074, "mean_absolute_difference_as_percent_of_the_mean_size": 16.8, "mean_absolute_difference_in_changes_between_members_as_percent_of_their_mean_size": 243.9}}}, {"quantity": "energy per atom over the bulk metal, in eV", "methods_and_checks": ["Slab DFT in our DFT code, on the lowest flat and heaped clusters that a search with learned potentials and DFT found. Each semilocal method relaxed those, and any hybrid's or VASP's values are single points. A positive binding is a gain. One that breaks or much stretches a bond of the slab counts as reacted, and is used only where no other was found, or where most clusters react. A cluster is heaped if an atom sits on top of others, or stands over 1.2 Å above one and clearly further from the slab, so an upright one counts. Any other is called flat, and can be tilted, puckered or even three-dimensional. Either may be a saddle. This method missed our own marks against measurements. In r²SCAN+rVV10, dimers' binding on metals had a median error of 47% (0.09 eV; always guessing the measured median gives 34%), too strong in 6 of 14, with the right sign in 10 of 11 changes over 0.1 eV. Lone atoms' binding, nearly all on metals, had a median error of 26% (0.53 eV; always guessing the measured median gives 15%), too strong in 21 of 26, with the right sign in 48 of 62 changes over 0.1 eV. Whether the flat cluster of six is the lower gave the observed wetting in 50 of 59 pairs, and wrongly said 'wets' in 9 and 'does not wet' in 0, while guessing that metals alone are wetted gets 50. No nitride, silica or passivated face was among these. The search can miss a form's lowest cluster, and the slab, its mesh or a sheet's cell can be too small. A search of twice the effort from another seed, on 25 random pairs whose surface mostly stays intact, ended over 0.1 eV lower for 8 of 129 structures and as much higher for 1 (by at most 1.2 eV, or 11% of that one's binding against free atoms). It found 6 forms that the first hadn't, and missed 3. With a denser mesh (and a metal one layer thicker) or a wider sheet, the binding per atom of 12 clusters of four against free atoms moved by at most 0.09 eV (2%). Heaped less flat moved by at most 0.11 eV (10% of its mean size), but for one case whose new search missed the lowest heap, by 2.0 eV."], "members": [{"member": "2 atoms", "r²SCAN+rVV10": 1.55, "RPBE": 1.35, "PBEsol": 1.61}, {"member": "3 atoms", "r²SCAN+rVV10": 1.38, "RPBE": 1.19, "PBEsol": 1.42}, {"member": "4 atoms", "r²SCAN+rVV10": 1.32, "RPBE": 1.16, "PBEsol": 1.3}, {"member": "5 atoms", "r²SCAN+rVV10": 1.23, "RPBE": 1.05, "PBEsol": 1.27}, {"member": "6 atoms", "note": "Its own record lists doubts.", "r²SCAN+rVV10": 1.2, "RPBE": 1.04, "PBEsol": 1.18}], "agreement": {"margin": 0.04, "all methods": {"on_each_member's_sign": {"agree": 5, "disagree": 0}, "on_each_pair's_order": {"agree": 7, "disagree": 0, "too_close_to_tell": 3}}, "RPBE against r²SCAN+rVV10": {"on_each_member's_sign": {"agree": 5, "disagree": 0}, "on_each_pair's_order": {"agree": 8, "disagree": 0, "too_close_to_tell": 2}, "mean_difference": -0.178, "mean_absolute_difference_as_percent_of_the_mean_size": 13.3, "mean_absolute_difference_in_changes_between_members_as_percent_of_their_mean_size": 12.9}, "PBEsol against r²SCAN+rVV10": {"on_each_member's_sign": {"agree": 5, "disagree": 0}, "on_each_pair's_order": {"agree": 8, "disagree": 0, "too_close_to_tell": 2}, "mean_difference": 0.02, "mean_absolute_difference_as_percent_of_the_mean_size": 2.7, "mean_absolute_difference_in_changes_between_members_as_percent_of_their_mean_size": 25.9}}}]}